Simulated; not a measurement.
{"series": "Ordered monolayers: R–OH → RO* + H*; bare rutile GeO₂(110); 2.80 molecules per nm²", "what_changes": "the tail", "about": "These values are gathered from the members' own records, and the series may have further members that aren't given here. A pair of members is compared in the methods that have both. The methods disagree on it if two put it in opposite orders, each by more than any stated margin, and it's otherwise too close to tell if one is within that margin. Signs are counted likewise. A percentage is null where the mean size is within the margin. Agreement between methods doesn't show that they're right.", "quantities": [{"quantity": "the energy of the equation, per molecule, in eV", "methods_and_checks": ["Plane-wave PAW DFT in VASP 6.6.1, at 0 K with no vibrations. rev-vdW-DF2 relaxed the structures, and r²SCAN+rVV10, optB88-vdW and BEEF-vdW are single points on those. These calculations missed our marks against measured monolayers, as their changes of work function are off by 69 to 87%, mostly too negative, and their energies are unchecked. A second, harder search of 55 random layers found a packing over 0.1 eV lower for 3 of them, by up to 0.3 eV (16%). It moved their changes of work function, which depend strongly on the packing, by about 0.14 eV (12%) on average, and by up to 1.6 eV."], "members": [{"member": "R = butyl", "rev-vdW-DF2": -1.8, "r²SCAN+rVV10": -2.02, "optB88-vdW": -1.99, "BEEF-vdW": -1.32}, {"member": "R = phenyl", "rev-vdW-DF2": -1.73, "r²SCAN+rVV10": -1.98, "optB88-vdW": -1.92, "BEEF-vdW": -1.25}, {"member": "R = octyl", "rev-vdW-DF2": -2.1, "r²SCAN+rVV10": -2.31, "optB88-vdW": -2.42, "BEEF-vdW": -1.58}, {"member": "R = 1H,1H,2H,2H-perfluorodecyl", "rev-vdW-DF2": -2.11, "r²SCAN+rVV10": -2.46, "optB88-vdW": -2.64, "BEEF-vdW": -1.92}, {"member": "R = dodecyl", "rev-vdW-DF2": -2.42, "r²SCAN+rVV10": -2.63, "optB88-vdW": -2.87, "BEEF-vdW": -1.86}, {"member": "R = octadecyl", "rev-vdW-DF2": -2.93, "r²SCAN+rVV10": -3.15, "optB88-vdW": -3.57, "BEEF-vdW": -2.32}], "agreement": {"margin": 0.1, "all methods": {"on_each_member's_sign": {"agree": 6, "disagree": 0}, "on_each_pair's_order": {"agree": 12, "disagree": 0, "too_close_to_tell": 3}}, "r²SCAN+rVV10 against rev-vdW-DF2": {"on_each_member's_sign": {"agree": 6, "disagree": 0}, "on_each_pair's_order": {"agree": 13, "disagree": 0, "too_close_to_tell": 2}, "mean_difference": -0.243, "mean_absolute_difference_as_percent_of_the_mean_size": 11.2, "mean_absolute_difference_in_changes_between_members_as_percent_of_their_mean_size": 10.4}, "optB88-vdW against rev-vdW-DF2": {"on_each_member's_sign": {"agree": 6, "disagree": 0}, "on_each_pair's_order": {"agree": 13, "disagree": 0, "too_close_to_tell": 2}, "mean_difference": -0.387, "mean_absolute_difference_as_percent_of_the_mean_size": 17.7, "mean_absolute_difference_in_changes_between_members_as_percent_of_their_mean_size": 43.2}, "BEEF-vdW against rev-vdW-DF2": {"on_each_member's_sign": {"agree": 6, "disagree": 0}, "on_each_pair's_order": {"agree": 12, "disagree": 0, "too_close_to_tell": 3}, "mean_difference": 0.473, "mean_absolute_difference_as_percent_of_the_mean_size": 21.7, "mean_absolute_difference_in_changes_between_members_as_percent_of_their_mean_size": 30.2}}}, {"quantity": "the change of work function, in eV", "methods_and_checks": ["Plane-wave PAW DFT in VASP 6.6.1, at 0 K with no vibrations. rev-vdW-DF2 relaxed the structures, and r²SCAN+rVV10, optB88-vdW and BEEF-vdW are single points on those. These calculations missed our marks against measured monolayers, as their changes of work function are off by 69 to 87%, mostly too negative, and their energies are unchecked. A second, harder search of 55 random layers found a packing over 0.1 eV lower for 3 of them, by up to 0.3 eV (16%). It moved their changes of work function, which depend strongly on the packing, by about 0.14 eV (12%) on average, and by up to 1.6 eV."], "members": [{"member": "R = butyl", "rev-vdW-DF2": -1.66, "r²SCAN+rVV10": -1.69, "optB88-vdW": -1.66, "BEEF-vdW": -1.6}, {"member": "R = phenyl", "rev-vdW-DF2": -1.16, "r²SCAN+rVV10": -1.16, "optB88-vdW": -1.17, "BEEF-vdW": -1.11}, {"member": "R = octyl", "rev-vdW-DF2": -1.66, "r²SCAN+rVV10": -1.69, "optB88-vdW": -1.65, "BEEF-vdW": -1.6}, {"member": "R = 1H,1H,2H,2H-perfluorodecyl", "rev-vdW-DF2": -0.1, "r²SCAN+rVV10": -0.11, "optB88-vdW": -0.09, "BEEF-vdW": -0.04}, {"member": "R = dodecyl", "rev-vdW-DF2": -1.6, "r²SCAN+rVV10": -1.62, "optB88-vdW": -1.59, "BEEF-vdW": -1.54}, {"member": "R = octadecyl", "rev-vdW-DF2": -1.46, "r²SCAN+rVV10": -1.5, "optB88-vdW": -1.46, "BEEF-vdW": -1.42}], "agreement": {"margin": 0.3, "all methods": {"on_each_member's_sign": {"agree": 5, "disagree": 0, "too_close_to_tell": 1}, "on_each_pair's_order": {"agree": 8, "disagree": 0, "too_close_to_tell": 7}}, "r²SCAN+rVV10 against rev-vdW-DF2": {"on_each_member's_sign": {"agree": 5, "disagree": 0, "too_close_to_tell": 1}, "on_each_pair's_order": {"agree": 8, "disagree": 0, "too_close_to_tell": 7}, "mean_difference": -0.0217, "mean_absolute_difference_as_percent_of_the_mean_size": 1.7, "mean_absolute_difference_in_changes_between_members_as_percent_of_their_mean_size": 2.9}, "optB88-vdW against rev-vdW-DF2": {"on_each_member's_sign": {"agree": 5, "disagree": 0, "too_close_to_tell": 1}, "on_each_pair's_order": {"agree": 8, "disagree": 0, "too_close_to_tell": 7}, "mean_difference": 0.00333, "mean_absolute_difference_as_percent_of_the_mean_size": 0.5, "mean_absolute_difference_in_changes_between_members_as_percent_of_their_mean_size": 1.5}, "BEEF-vdW against rev-vdW-DF2": {"on_each_member's_sign": {"agree": 5, "disagree": 0, "too_close_to_tell": 1}, "on_each_pair's_order": {"agree": 8, "disagree": 0, "too_close_to_tell": 7}, "mean_difference": 0.055, "mean_absolute_difference_as_percent_of_the_mean_size": 4.3, "mean_absolute_difference_in_changes_between_members_as_percent_of_their_mean_size": 1.4}}}]}